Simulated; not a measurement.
{"series": "Diffusion of the host's own atoms along the Σ17 (410)[001] symmetric tilt boundary of metals", "what_changes": "the host", "about": "These values are gathered from the members' own records, and the series may have further members that aren't given here. A pair of members is compared in the methods that have both. The methods disagree on it if two put it in opposite orders, each by more than any stated margin, and it's otherwise too close to tell if one is within that margin. Signs are counted likewise. A percentage is null where the mean size is within the margin. Agreement between methods doesn't show that they're right.", "quantities": [{"quantity": "activation energy in the easiest direction, in eV", "methods_and_checks": ["r²SCAN forms and saddles in the DFT code, from a learned potential's search, with the other methods as single points on those structures, scaled to their own lattices. They're at 0 K, with one defect in a small periodic cell. Each activation energy counts from the lowest state in its own cell, so a boundary that binds the mover can have a higher one than the crystal and still carry more. H, B, C, N and O were made to travel only as interstitials. This sort missed its lab check, of activation energies in metals. Differences between guests in one metal were off by 0.41 eV, or 148% of their measured size. Differences between metals' self-diffusion were off by 0.50 eV, or 54% of their measured size. Most guests' measurements are of the triple product, which includes segregation, and were compared with the route's top over the guest in the perfect crystal. The median of three of our higher-energy boundaries stood for a polycrystal. Each was taken in its easiest direction, though a real polycrystal needs the harder ones too."], "members": [{"member": "Cu (fcc)", "note": "For the Cu interstitial, at the boundary: in this narrow cell it can travel through its periodic image, by a closed row of displaced atoms or by leaving a part of itself behind, which is no lone defect's route. Such forms, and the hops whose proposed paths do so, were set aside. ", "r²SCAN": 0.42, "PBEsol": 0.41, "RPBE": 0.37}, {"member": "Ag (fcc)", "r²SCAN": 0.2, "PBEsol": 0.26, "RPBE": 0.22}], "agreement": {"margin": 0.05, "all methods": {"on_each_member's_sign": {"agree": 2, "disagree": 0}, "on_each_pair's_order": {"agree": 1, "disagree": 0}}, "PBEsol against r²SCAN": {"on_each_member's_sign": {"agree": 2, "disagree": 0}, "on_each_pair's_order": {"agree": 1, "disagree": 0}, "mean_difference": 0.025, "mean_absolute_difference_as_percent_of_the_mean_size": 11.3, "mean_absolute_difference_in_changes_between_members_as_percent_of_their_mean_size": 31.8}, "RPBE against r²SCAN": {"on_each_member's_sign": {"agree": 2, "disagree": 0}, "on_each_pair's_order": {"agree": 1, "disagree": 0}, "mean_difference": -0.015, "mean_absolute_difference_as_percent_of_the_mean_size": 11.3, "mean_absolute_difference_in_changes_between_members_as_percent_of_their_mean_size": 31.8}}}, {"quantity": "activation energy in the easiest direction less the perfect crystal's, in eV", "methods_and_checks": ["r²SCAN forms and saddles in the DFT code, from a learned potential's search, with the other methods as single points on those structures, scaled to their own lattices. They're at 0 K, with one defect in a small periodic cell. Each activation energy counts from the lowest state in its own cell, so a boundary that binds the mover can have a higher one than the crystal and still carry more. H, B, C, N and O were made to travel only as interstitials. This sort missed its lab check, of activation energies in metals. Differences between guests in one metal were off by 0.41 eV, or 148% of their measured size. Differences between metals' self-diffusion were off by 0.50 eV, or 54% of their measured size. Most guests' measurements are of the triple product, which includes segregation, and were compared with the route's top over the guest in the perfect crystal. The median of three of our higher-energy boundaries stood for a polycrystal. Each was taken in its easiest direction, though a real polycrystal needs the harder ones too."], "members": [{"member": "Cu (fcc)", "note": "For the Cu interstitial, at the boundary: in this narrow cell it can travel through its periodic image, by a closed row of displaced atoms or by leaving a part of itself behind, which is no lone defect's route. Such forms, and the hops whose proposed paths do so, were set aside. ", "r²SCAN": -1.54, "PBEsol": -1.66, "RPBE": -1.32}, {"member": "Ag (fcc)", "r²SCAN": -1.24, "PBEsol": -1.45, "RPBE": -0.96}], "agreement": {"margin": 0.05, "all methods": {"on_each_member's_sign": {"agree": 2, "disagree": 0}, "on_each_pair's_order": {"agree": 1, "disagree": 0}}, "PBEsol against r²SCAN": {"on_each_member's_sign": {"agree": 2, "disagree": 0}, "on_each_pair's_order": {"agree": 1, "disagree": 0}, "mean_difference": -0.165, "mean_absolute_difference_as_percent_of_the_mean_size": 11.9, "mean_absolute_difference_in_changes_between_members_as_percent_of_their_mean_size": 30.0}, "RPBE against r²SCAN": {"on_each_member's_sign": {"agree": 2, "disagree": 0}, "on_each_pair's_order": {"agree": 1, "disagree": 0}, "mean_difference": 0.25, "mean_absolute_difference_as_percent_of_the_mean_size": 18.0, "mean_absolute_difference_in_changes_between_members_as_percent_of_their_mean_size": 20.0}}}]}